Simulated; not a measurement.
{"formula": "Ba2Nb2O7", "space_group": "Cmc2_1", "property": "elastic stiffness", "method": {"name": "r²SCAN, from the stresses under strains of about 1% with the atoms relaxed, at 0 K", "program": "dft", "known_error": "In our tests of r²SCAN on semiconductors and insulators without moments, the bulk modulus was typically 6% from the measured one (167 crystals), and the shear modulus 4%, mostly too high (57)."}, "notes": ["The constants are the independent ones, in Voigt's notation, with x along a and y in the plane of a and b.", "The first three moduli are a polycrystal's, as Hill's means of Reuss's and Voigt's bounds, and they give the sound speeds and the Debye temperature. The hydrostatic bulk modulus is a single crystal's, in the limit of zero pressure. The minimum conductivity is Cahill's estimate of what vibrations alone would carry in the same solid fully disordered, at high temperature, and isn't the crystal's.", "An elastically stable crystal can still have unstable vibrations.", "The remaining notes are on the crystal's structure and ground state.", "In a wide-gap oxide of Ti, V, Nb, Ta, Mo or W, the gap in r²SCAN is typically 0 to 15% below the measured edge of absorption, by our tests."], "caution": "Some of these results are doubtful; see the notes after them.", "structure": {"cell": {"a": 4.018, "b": 27.277, "c": 6.019}, "sites": [["Ba", "4a", 0, 0.0514, 0], ["Ba", "4a", 0, 0.2008, 0.4276], ["Nb", "4a", 0, 0.3364, 0.451], ["Nb", "4a", 0, 0.4389, 0.9934], ["O", "4a", 0, 0.0531, 0.5242], ["O", "4a", 0, 0.1527, 0.9833], ["O", "4a", 0, 0.2873, 0.6632], ["O", "4a", 0, 0.2968, 0.2116], ["O", "4a", 0, 0.3906, 0.7828], ["O", "4a", 0, 0.403, 0.2788], ["O", "4a", 0, 0.4941, 0.7899]], "relaxed_in": "r²SCAN", "starting_structure": "a guess, made by putting other elements into another crystal's structure, and relaxing or resizing it with learned potentials"}, "values": {"bulk_modulus_GPa": 71.8, "shear_modulus_GPa": 46.8, "young_modulus_GPa": 115, "poisson_ratio": 0.23, "elastically_stable": true, "elastic_constants_GPa": {"C11": 270, "C12": 45.0, "C13": 109, "C22": 113, "C23": 5.9, "C33": 104, "C44": 23.3, "C55": 85.5, "C66": 55.4}, "density_g_per_cm3": 5.76, "hydrostatic_bulk_modulus_GPa": 54.0, "bulk_modulus_bounds_GPa": [54.0, 89.6], "shear_modulus_bounds_GPa": [39.0, 54.6], "universal_anisotropy_index": 2.7, "bulk_over_shear_modulus": 1.53, "young_moduli_along_x_y_z_GPa": [142, 103, 58.4], "linear_compressibilities_along_x_y_z_per_TPa": [-2.64, 9.29, 11.9], "longitudinal_sound_speed_km_per_s": 4.83, "transverse_sound_speed_km_per_s": 2.85, "mean_sound_speed_km_per_s": 3.16, "debye_temperature_K": 381, "minimum_lattice_thermal_conductivity_W_per_m_K": 0.96}, "ground_state": {"method": "r²SCAN", "program": "dft", "energy_above_hull_meV_per_atom": 10, "magnetic_order": "none"}, "notes_on_the_results": {"notes": ["The crystal is so anisotropic that its polycrystal's moduli are only a rough guide."]}, "run_times": {"this_property": ["r²SCAN relaxation in a fixed cell for the elastic constants, 7 runs (22 atoms, 80 k-points): from 30 s (6 steps) to 60 s (8 steps) on 16 vCPUs (AMD EPYC), summing to 5.7 min."]}}